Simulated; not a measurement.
{"formula": "Sr2AlGe", "space_group": "Amm2", "property": "Bader charges", "method": {"name": "r²SCAN, with Bader's analysis of the density", "program": "our DFT code", "known_error": "In our tests on over 100 crystals, our DFT code's and VASP's mean charges of an element differed by 0.01 e in the median, and by about 0.3 e at most, in perchlorates, where our DFT code's match a calculation with all the electrons."}, "notes": ["A Bader charge is not an oxidation state: in a salt it's usually smaller, and in an alloy it also counts how the atoms share the space.", "Our own script averages the atoms' charges, and gives any maximum of the density on a bond between two like atoms of a non-metal or metalloid to those atoms.", "Electrons between the atoms, as in an electride, count as an atom's unless the density has a maximum there."], "structure": {"cell": {"a": 4.305, "b": 4.797, "c": 11.97}, "sites": [["Sr", "2a", 0, 0, 0], ["Sr", "2b", 0.5, 0, 0.282], ["Al", "2a", 0, 0, 0.6979], ["Ge", "2b", 0.5, 0, 0.5722]], "relaxed_in": "r²SCAN", "starting_structure": "a guess, made by putting other elements into a known structure and scaling its cell"}, "values": {"mean_charges_e": {"Sr": 1.31, "Al": -0.38, "Ge": -2.23}, "mean_basin_volumes_Å3": {"Sr": 22.8, "Al": 33.8, "Ge": 44.3}}, "ground_state": {"method": "r²SCAN", "program": "our DFT code", "energy_above_hull_meV_per_atom": 32, "magnetic_order": "none"}, "run_times": {"this_property": ["Our DFT code, r²SCAN single point with Bader charges (4 atoms, 1,760 k-points): 46 s on 4 vCPUs (Intel Xeon)."]}}